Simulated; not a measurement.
{"reaction": "AlF3 + Si2Cl6 → Al(SiCl3)F2 + SiCl3F", "what": "Silylation in the gas: F on Al changes places with SiCl3 on the Si of Si2Cl6.", "about": "One reaction of two uncharged molecules in the gas. The first is a precursor for atomic layer or chemical vapour deposition, a fragment of one or the product of its earlier exchanges, and the other a co-reactant, etchant, by-product or radical that it may meet. Such reactions run where doses overlap, and are only analogues of those on a surface. The reaction was listed by rule, so the same pair may react faster in another way, and its molecules may never have been made. Each is taken as a monomer, though some, such as BH3 and many of Al's, dimerise. Formulas show which atoms are joined, and no multiple bonds.", "method": {"program": "PySCF 2.15.1, in Gaussian basis sets with density fitting. Elements beyond Kr have scalar-relativistic core potentials, and lighter ones no relativity.", "search": "The learned potential OrbMol-v2 searched each molecule's shapes, conformers and spins. It sought the path from random guesses with the bonds half made, and by drawing the free molecules together, and followed each saddle down on both sides. Isomers of one complex are taken to interconvert freely.", "structures": "The lowest few forms of each molecule and the lowest path's saddles were relaxed in ωB97X-D3(BJ), in def2-TZVP with def2-SVP on C and H. So were that path's intermediates, and the reactants' complex and the deepest one where the potential binds them by over 34 kJ/mol, in one whole spin. That functional also gave the harmonic vibrations (by finite differences), the dipoles, the Mayer bond orders and the Hirshfeld charges, whose free atoms are spherical, spin-restricted Hartree–Fock ones.", "energies": "Single points on those structures in def2-TZVPD, with no counterpoise correction. ωB97M-V is the main method, and each molecule has the spin that is lowest in it. Open shells are unrestricted, and so is a singlet saddle, pair's complex or molecule with a partly filled d shell, where ωB97X-D3(BJ) finds that lower. Those states were tested for stability only in that functional, from which the others start. The d⁰ molecules of Cr, Ru and Os were tested too, unless a doubt says otherwise, but are taken as open shells only where all four functionals prefer that by 8 kJ/mol or more, since exact exchange favours it. Other singlet molecules are restricted and untested. r²SCAN has no exact exchange, and usually puts barriers too low. Spin–orbit coupling is left out, but for the levels of free O, OH and halogen atoms, which are from separate first-order PBE0 runs in our DFT code.", "CCSD(T)": "On restricted Hartree–Fock orbitals with a frozen core, in def2-TZVPP, plus MP2's change on going to def2-QZVPP. It isn't extrapolated to a complete basis. Transition metals' outer s and p shells, and the d shells of Ga to Br and In to I, are correlated in these valence bases with no counterpoise correction, which overbinds their saddles and complexes (by up to 26 kJ/mol, or 39%, in a few tests in MP2).", "thermal_terms": "Ideal gases at 1 bar, of rigid rotors with unscaled harmonic vibrations, each in one conformer. The entropy of modes under about 100 cm⁻¹ is damped by Grimme's formula. All the methods share these terms."}, "known_errors": ["Against measurements on small molecules, ωB97M-V missed three of our five marks. Its reaction enthalpies are off by 7 kJ/mol on average (8%) in 27 cases with no transition metal, which passed, and by 20 (24%) in 14 with one, which missed. Its 16 rates of abstraction are off threefold on average, which passed. Its 12 other rates are off twentyfold, and their changes between like cases by 106%, which missed. The worst are its only two of transition metals: Ti(NMe2)4 with NH3 is ten million times too slow, for no known reason, and Fe(CO)4 with H2, which changes spin, 20,000 times too fast. Its 20 activation energies are off by 7 kJ/mol (42%), which missed. In that order CCSD(T), which lacks that Ti case, is off by 6%, 16%, elevenfold, eightfold and 21%. Four more cases have no calculated rate. Nearly all the rates are of silanes and germanes, and none is of Mo, W, Ru, Rh or Ir, nor of an exchange between centres, a silylation, an addition to an oxo or a transfer of O.", "In 47 random cases with a rate, most of them small, a separate search from other random starts gave one over ten times higher in 1 (2%), by 300,000 times, and over ten times lower in 2.", "DFT refines only the potential's lowest saddle for a stage, unless that fails. "], "molecules": {"AlF3": {"spin": "singlet", "reacting_bonds": ["Al–F 1.64 Å, order 1.15"], "charges_e": ["Al +0.86"], "dipole_D": 0.0, "symmetry_number": 6}, "Si2Cl6": {"spin": "singlet", "reacting_bonds": ["Si–Si 2.31 Å, order 0.90"], "charges_e": ["Si +0.24"], "dipole_D": 0.0, "symmetry_number": 6}, "Al(SiCl3)F2": {"spin": "singlet", "reacting_bonds": ["Al–Si 2.41 Å, order 0.88"], "charges_e": ["Al +0.64"], "dipole_D": 0.38, "symmetry_number": 2}, "SiCl3F": {"spin": "singlet", "reacting_bonds": ["Si–F 1.58 Å, order 1.18"], "charges_e": ["Si +0.42"], "dipole_D": 0.54, "symmetry_number": 3}}, "reaction_enthalpy_at_298_K_kJ_mol": {"ωB97M-V": 26.1, "PW6B95-D3(BJ)": 27.3, "PBE0-D3(BJ)": 29.8, "r²SCAN-D4": 28.3, "CCSD(T)": 30.3, "range": "4.2 kJ/mol, 15% of their mean size", "signs": "agree"}, "of_which_zero_point_kJ_mol": 0.6, "reaction_entropy_at_298_K_J_mol_K": 24.1, "ωB97M-V_reaction_free_energy_at_1_bar_kJ_mol": {"100 °C": 17.0, "200 °C": 14.3, "300 °C": 11.6, "400 °C": 8.9}, "paths": [{"whole_spin": "singlet", "tries": 240, "path": "None was found, which doesn't show that the reaction is slow.", "lowest_complexes_found": [{"what": "the reactants' complex", "enthalpy_over_the_free_reactants_at_298_K_kJ_mol": {"ωB97M-V": -52.8, "PW6B95-D3(BJ)": -57.0, "PBE0-D3(BJ)": -49.7, "r²SCAN-D4": -54.0, "range": "7.3 kJ/mol, 14% of their mean size", "signs": "agree"}, "entropy_at_298_K_J_mol_K": -151.2, "parting": ["Al–F 1.67 Å, order 0.96", "Si–Si 2.33 Å, order 0.89"], "forming": ["Al–Si 3.44 Å, order 0.00", "Si–F 2.93 Å, order 0.04"], "other_bonds_between_the_two": ["Al–Cl 2.39 Å, order 0.47"], "charge_on_the_first_reactants_atoms_e": -0.28}]}], "run_times": ["search over shapes, conformers and spins, with the learned potential OrbMol-v2, 4 runs (4 to 8 atoms): 13 to 23 s each on 4 vCPUs (AMD EPYC).", "ωB97X-D3(BJ) relaxations and vibrations, and single points in four functionals, in PySCF (4 atoms): 55 s on 4 vCPUs (AMD EPYC).", "ωB97X-D3(BJ) relaxations and vibrations, and single points in four functionals, in PySCF, 3 runs (5 to 8 atoms): 98 to 576 s each on 8 vCPUs (AMD EPYC).", "search for a reaction's path, with the learned potential OrbMol-v2, 2 runs (12 atoms): 202 to 529 s each on 16 vCPUs (AMD EPYC, Intel Xeon).", "ωB97X-D3(BJ) relaxation of a complex, its vibrations, and single points in four functionals, in PySCF (12 atoms): 2,043 s on 16 vCPUs (Intel Xeon).", "CCSD(T) in a triple-zeta basis, and MP2 in that and a quadruple-zeta one, in PySCF (4 atoms): 43 s on 4 vCPUs (AMD EPYC).", "CCSD(T) in a triple-zeta basis, and MP2 in that and a quadruple-zeta one, in PySCF (8 atoms): 1,452 s on 16 vCPUs (AMD EPYC).", "CCSD(T) in a triple-zeta basis, and MP2 in that and a quadruple-zeta one, in PySCF, 2 runs (5 to 7 atoms): 212 to 473 s each on 8 vCPUs (AMD EPYC)."]}